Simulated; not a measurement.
{"formula": "AgSb5O13", "space_group": "Cmcm", "property": "elastic stiffness", "method": {"name": "r²SCAN, from the stresses under strains of about 1% with the atoms relaxed, at 0 K", "program": "dft", "known_error": "In our tests of r²SCAN on semiconductors and insulators without moments, the bulk modulus was typically 6% from the measured one (167 crystals), and the shear modulus 4%, mostly too high (57)."}, "notes": ["The constants are the independent ones, in Voigt's notation, with x along a and y in the plane of a and b.", "The first three moduli are a polycrystal's, as Hill's means of Reuss's and Voigt's bounds, and they give the sound speeds and the Debye temperature. The hydrostatic bulk modulus is a single crystal's, in the limit of zero pressure. The minimum conductivity is Cahill's estimate of what vibrations alone would carry in the same solid fully disordered, at high temperature, and isn't the crystal's.", "An elastically stable crystal can still have unstable vibrations.", "The values leave out spin–orbit coupling.", "The remaining notes are on the crystal's structure and ground state.", "r²SCAN puts Cu's and Ag's filled d levels too high, so such a compound's gap is typically 0.8 to 1.5 eV too narrow, and can close.", "With spin–orbit coupling a gap in r²SCAN is usually too narrow, so it needn't be nearer the real one than the gap without."], "caution": "Some of these results are doubtful; see the notes after them.", "structure": {"cell": {"a": 6.605, "b": 8.915, "c": 16.584}, "sites": [["Ag", "4c", 0, 0.1311, 0.25], ["Sb", "4a", 0, 0, 0], ["Sb", "8f", 0, 0.232, 0.6395], ["Sb", "8f", 0, 0.3853, 0.0794], ["O", "4c", 0, 0.8266, 0.25], ["O", "8e", 0.3105, 0, 0], ["O", "8f", 0, 0.0138, 0.6148], ["O", "8f", 0, 0.2261, 0.5103], ["O", "8f", 0, 0.4466, 0.6526], ["O", "16h", 0.2023, 0.27, 0.1352]], "relaxed_in": "r²SCAN", "starting_structure": "a guess, made by putting other elements into another crystal's structure, and relaxing or resizing it with learned potentials"}, "values": {"bulk_modulus_GPa": 134, "shear_modulus_GPa": 56.8, "young_modulus_GPa": 149, "poisson_ratio": 0.31, "elastically_stable": true, "elastic_constants_GPa": {"C11": 340, "C12": 48.4, "C13": 49.2, "C22": 263, "C23": 93.6, "C33": 225, "C44": 47.9, "C55": 26.0, "C66": 41.5}, "density_g_per_cm3": 6.29, "hydrostatic_bulk_modulus_GPa": 133, "bulk_modulus_bounds_GPa": [133, 135], "shear_modulus_bounds_GPa": [48.0, 65.6], "universal_anisotropy_index": 1.8, "bulk_over_shear_modulus": 2.36, "young_moduli_along_x_y_z_GPa": [326, 222, 189], "linear_compressibilities_along_x_y_z_per_TPa": [2.17, 2.34, 2.99], "longitudinal_sound_speed_km_per_s": 5.77, "transverse_sound_speed_km_per_s": 3.0, "mean_sound_speed_km_per_s": 3.36, "debye_temperature_K": 427, "minimum_lattice_thermal_conductivity_W_per_m_K": 1.2}, "ground_state": {"method": "r²SCAN", "program": "dft", "energy_above_hull_meV_per_atom": 0, "magnetic_order": "none"}, "notes_on_the_results": {"notes": ["The crystal is so anisotropic that its polycrystal's shear modulus, and what follows from that, is only a rough guide.", "The remaining notes are on the crystal's structure and ground state.", "The ground state's band edges weren't searched for again with spin–orbit coupling, so its gap with that may be too wide."]}, "run_times": {"this_property": ["r²SCAN relaxation in a fixed cell for the elastic constants, 7 runs (38 atoms, 120 k-points): from 30 s (1 step) to 4.1 min (6 steps) on 16 vCPUs (Intel Xeon), summing to 18 min.", "r²SCAN single point for the elastic constants (38 atoms, 120 k-points): 47 s on 16 vCPUs (Intel Xeon).", "Together these used 5.1 vCPU-hours."]}}